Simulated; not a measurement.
{"formula": "La3CoTe", "space_group": "Pnma", "property": "Bader charges", "method": {"name": "r²SCAN+rVV10, with Bader's analysis of the density", "program": "our DFT code", "known_error": "In our tests on over 100 crystals, our DFT code's and VASP's mean charges of an element differed by 0.01 e in the median, and by about 0.3 e at most, in perchlorates, where our DFT code's match a calculation with all the electrons."}, "notes": ["Sites are numbered by element in the order of the structure's list, and are given only where an element's atoms differ by 0.05 e or more.", "A Bader charge is not an oxidation state: in a salt it's usually smaller, and in an alloy it also counts how the atoms share the space.", "Our own script averages the atoms' charges, and gives any maximum of the density on a bond between two like atoms of a non-metal or metalloid to those atoms.", "Electrons between the atoms, as in an electride, count as an atom's unless the density has a maximum there.", "The values leave out spin–orbit coupling."], "structure": {"cell": {"a": 8.187, "b": 4.807, "c": 14.866}, "sites": [["La", "4c", 0.0479, 0.25, 0.0925], ["La", "4c", 0.15, 0.25, 0.5068], ["La", "4c", 0.2887, 0.25, 0.7929], ["Co", "4c", 0.1755, 0.25, 0.9329], ["Te", "4c", 0.4277, 0.25, 0.1824]], "relaxed_in": "r²SCAN+rVV10", "starting_structure": "a guess, made by putting other elements into another crystal's structure, and relaxing or resizing it with learned potentials"}, "values": {"mean_charges_e": {"La": 1.06, "Co": -1.76, "Te": -1.43}, "charges_of_unlike_sites_e": {"La1": 1.03, "La2": 1.09, "La3": 1.06}, "mean_basin_volumes_Å3": {"La": 26.4, "Co": 26.7, "Te": 40.5}}, "ground_state": {"method": "r²SCAN+rVV10", "program": "our DFT code", "energy_above_hull_meV_per_atom": 0, "magnetic_order": "none"}, "run_times": {"this_property": ["Our DFT code, r²SCAN+rVV10 single point with Bader charges (20 atoms, 162 k-points): 71 s on 16 vCPUs (Intel Xeon)."]}}